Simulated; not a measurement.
{"property": "wetting of a surface by a metal: the energies of its first pseudomorphic layers", "metal": "Au", "substrate": "Mo(100)", "series": ["Whole layers on Mo(100), by the metal", "Whole layers of Au, by the substrate"], "slab": "The slab was cut from the bulk crystal, and its lowest 2 atoms are held. Its cell has 10 atoms.", "method": "Plane-wave PAW DFT, with a dipole correction, a 15×15 k-mesh and 0.15 eV of Gaussian smearing, from which the energies are extrapolated to none. r²SCAN+rVV10 (cutoff 450 eV) chose the structures. PBEsol (420 eV), rev-vdW-DF2 (420 eV) and RPBE (420 eV) relaxed those again wherever they give a value, with no wider search. Each of these has its own lattice constant. In the DFT code each final energy had a search for lower electronic states with collinear spins, which doesn't try every magnetic order. There is no spin–orbit, zero-point or thermal term, and no vibrations were calculated. The free atom is in each method's lowest state, which needn't be the real atom's.", "search": "Each layer has one atom in the face's smallest cell. It was relaxed from each deep hollow of the best stack so far. Each method then relaxed the best again from a shifted start with no symmetry, while the other places may be saddles. The buried layer began as the first, with its atom and the substrate's top one swapped. The face's smallest cell allows nothing with a longer period, such as a slightly denser or looser layer, a dislocation, a ripple, or an alloy or antiferromagnetic order within a layer, any of which could lie lower. The clean face is unreconstructed too, which favours wetting where the real one reconstructs.", "definitions": "A layer's energy is the best stack's with it less the best without it, for each atom, over the unstrained bulk metal. If the first is negative, a whole layer is lower than large islands on this bare surface, so the metal wets it in equilibrium. If it's positive, this pseudomorphic layer alone doesn't wet.", "known_errors": "This method missed our own mark against measurements. In r²SCAN+rVV10 the first layer's sign gave the observed growth in 29 of 35 pairs, and wrongly said 'wets' in 1 and 'does not wet' in 5, while guessing that metals alone are wetted gets 29. Most of the latter misses are cobalt's. Real growth needn't be in equilibrium, and no nitride or carbide was among those pairs. On twelve of their own faces, metals' layers, which should be zero, were within 0.04 eV of it (about 1% of their cohesive energies). The smallest cell can hold a layer that isn't stable. Growing a stack layer by layer can miss a lower one. ", "doubts": ["Some of these results are doubtful; see the notes after them."], "layers'_energies_over_the_bulk_metal_eV": {"layer 1": {"r²SCAN+rVV10": -0.77, "PBEsol": -0.78, "rev-vdW-DF2": -0.82, "RPBE": -0.85}, "layer 2": {"r²SCAN+rVV10": -0.03, "PBEsol": -0.02, "rev-vdW-DF2": -0.01, "RPBE": -0.02}, "layer 3": {"r²SCAN+rVV10": 0.03, "PBEsol": 0.04, "rev-vdW-DF2": 0.04, "RPBE": 0.04}}, "agreement_on_the_sign": {"layer 1": "all 4 methods agree", "layer 2": "too close to tell, as a value is within 0.04 eV of zero", "layer 3": "too close to tell, as a value is within 0.04 eV of zero"}, "first_layer's_change_of_the_surface_energy_J_per_m2": {"r²SCAN+rVV10": -1.24, "PBEsol": -1.28, "rev-vdW-DF2": -1.33, "RPBE": -1.35}, "first_layer's_binding_against_free_atoms_eV": {"r²SCAN+rVV10": 4.59, "PBEsol": 4.52, "rev-vdW-DF2": 4.19, "RPBE": 3.31}, "first_layer_buried_under_the_substrate's_top_layer_over_lying_on_it_eV": {"r²SCAN+rVV10": 2.3, "PBEsol": 2.2, "rev-vdW-DF2": 2.23, "RPBE": 2.33}, "free_atom's_unpaired_electrons": {"r²SCAN+rVV10": 1.0, "PBEsol": 1.0, "rev-vdW-DF2": 1.0, "RPBE": 1.0}, "bulk_metal_cohesive_energy_eV": {"r²SCAN+rVV10": 3.82, "PBEsol": 3.73, "rev-vdW-DF2": 3.37, "RPBE": 2.46}, "in_r²SCAN+rVV10": {"surface_cell_ang": [[3.143, 0.0], [0.0, 3.143]], "bulk_metal": "fcc, with a = 4.101 Å", "principal_strains_of_the_layers_percent": {"against its own fcc (100)": [8.4, 8.4], "against bcc (100) at the same volume per atom": [-3.4, -3.4]}, "clean_slab": {"work_function_eV": 3.92}, "with 1 layer": {"neighbours_beneath_from_the_first_layer_up": ["4 Mo at 2.84 Å and 1 Mo at 3.23 Å, and straight above Mo at a depth of 3.23 Å"], "bader_charges_from_the_first_layer_up_e": [-0.49], "Hirshfeld_moments_from_the_first_layer_up_muB": [0.02], "top_layer's_d_band_centre_within_-10_to_8_eV_of_the_Fermi_level_eV": -3.93, "work_function_eV": 4.98, "atoms_ang": ["Mo 0.000 0.000 2.000", "Mo 1.572 1.572 3.572", "Mo 0.000 0.000 5.132", "Mo 1.571 1.571 6.698", "Mo 0.000 0.000 8.285", "Mo 1.571 1.571 9.833", "Mo -0.001 -0.001 11.435", "Mo 1.571 1.571 12.979", "Mo -0.001 -0.001 14.565", "Mo 1.571 1.571 16.025", "Au 3.143 3.143 17.792"]}, "with 2 layers": {"neighbours_beneath_from_the_first_layer_up": ["4 Mo at 2.85 Å and 1 Mo at 3.22 Å, and straight above Mo at a depth of 3.22 Å", "4 Au at 2.81 Å, and straight above Mo at a depth of 3.49 Å"], "bader_charges_from_the_first_layer_up_e": [-0.4, -0.09], "Hirshfeld_moments_from_the_first_layer_up_muB": [0.0, 0.0], "top_layer's_d_band_centre_within_-10_to_8_eV_of_the_Fermi_level_eV": -3.52, "work_function_eV": 4.91, "atoms_ang": ["Mo 0.000 0.000 2.000", "Mo 1.572 1.572 3.572", "Mo 0.000 0.000 5.136", "Mo 1.572 1.572 6.698", "Mo 0.000 0.000 8.289", "Mo 1.572 1.572 9.838", "Mo 0.000 0.000 11.437", "Mo 1.572 1.572 12.986", "Mo 0.000 0.000 14.575", "Mo 1.572 1.572 16.017", "Au 3.144 3.144 17.795", "Au 4.715 4.715 19.506"]}, "with 3 layers": {"neighbours_beneath_from_the_first_layer_up": ["4 Mo at 2.82 Å and 1 Mo at 3.18 Å, and straight above Mo at a depth of 3.18 Å", "4 Au at 2.83 Å, and straight above Mo at a depth of 3.49 Å", "4 Au at 2.81 Å, and straight above Au at a depth of 3.48 Å"], "bader_charges_from_the_first_layer_up_e": [-0.44, -0.01, -0.05], "Hirshfeld_moments_from_the_first_layer_up_muB": [0.0, 0.0, 0.0], "top_layer's_d_band_centre_within_-10_to_8_eV_of_the_Fermi_level_eV": -3.37, "work_function_eV": 5.05, "atoms_ang": ["Mo 0.000 0.000 2.000", "Mo 1.572 1.572 3.572", "Mo 0.000 0.000 5.134", "Mo 1.572 1.572 6.699", "Mo 0.000 0.000 8.286", "Mo 1.572 1.572 9.835", "Mo 0.001 0.001 11.437", "Mo 1.572 1.572 12.985", "Mo 0.001 0.001 14.571", "Mo 1.572 1.572 16.023", "Au 3.144 3.144 17.755", "Au 4.716 4.716 19.513", "Au 6.288 6.288 21.234"]}, "with the buried layer": {"top_atoms_ang": ["Mo 1.571 1.571 13.009", "Mo -0.001 -0.001 14.442", "Au 1.571 1.571 16.215", "Mo 3.142 3.142 17.816"]}}, "notes_on_the_results": {"doubts": ["The clean slab is magnetic in r²SCAN+rVV10, which may be an artefact, and the energies there include whatever of that magnetism the metal quenches."]}, "run_times": ["r²SCAN+rVV10 relaxation of a bulk metal in the DFT code, 2 runs (1 atoms): 8 to 9 s each on 8 vCPUs (AMD EPYC).", "r²SCAN+rVV10 relaxation of a clean slab (10 atoms): 305 s on 16 vCPUs (AMD EPYC).", "r²SCAN+rVV10 relaxation of whole layers, with the search for lower states, in the DFT code, 4 runs (11 to 13 atoms): 240 to 1,302 s each on 8 vCPUs (AMD EPYC).", "r²SCAN+rVV10 relaxation of whole layers from a shifted start, with no symmetry, in the DFT code, 8 runs (11 to 13 atoms): 128 to 309 s each on 8 vCPUs (AMD EPYC).", "PBEsol relaxation of a bulk metal in the DFT code, 2 runs (1 atoms): 7 s each on 8 vCPUs (AMD EPYC).", "PBEsol relaxation of a clean slab (10 atoms): 18 s on 16 vCPUs (AMD EPYC).", "PBEsol relaxation of whole layers, with the search for lower states, in the DFT code, 4 runs (11 to 13 atoms): 72 to 96 s each on 8 vCPUs (AMD EPYC).", "PBEsol relaxation of whole layers from a shifted start, with no symmetry, in the DFT code, 4 runs (11 to 13 atoms): 38 to 65 s each on 8 vCPUs (AMD EPYC).", "rev-vdW-DF2 relaxation of a bulk metal in the DFT code, 2 runs (1 atoms): 7 s each on 8 vCPUs (AMD EPYC).", "rev-vdW-DF2 relaxation of a clean slab (10 atoms): 24 s on 16 vCPUs (AMD EPYC).", "rev-vdW-DF2 relaxation of whole layers, with the search for lower states, in the DFT code, 4 runs (11 to 13 atoms): 89 to 134 s each on 8 vCPUs (AMD EPYC).", "rev-vdW-DF2 relaxation of whole layers from a shifted start, with no symmetry, in the DFT code, 4 runs (11 to 13 atoms): 45 to 63 s each on 8 vCPUs (AMD EPYC).", "RPBE relaxation of a bulk metal in the DFT code, 2 runs (1 atoms): 7 s each on 8 vCPUs (AMD EPYC).", "RPBE relaxation of a clean slab (10 atoms): 20 s on 16 vCPUs (AMD EPYC).", "RPBE relaxation of whole layers, with the search for lower states, in the DFT code, 4 runs (11 to 13 atoms): 113 to 155 s each on 8 vCPUs (AMD EPYC).", "RPBE relaxation of whole layers from a shifted start, with no symmetry, in the DFT code, 4 runs (11 to 13 atoms): 37 to 64 s each on 8 vCPUs (AMD EPYC).", "r²SCAN+rVV10 single point of a clean slab, with the search for lower states, in the DFT code (10 atoms): 146 s on 16 vCPUs (AMD EPYC).", "r²SCAN+rVV10 states of a free atom in the DFT code (1 atoms): 21 s on 8 vCPUs (AMD EPYC).", "PBEsol single point of a clean slab, with the search for lower states, in the DFT code (10 atoms): 52 s on 16 vCPUs (AMD EPYC).", "PBEsol states of a free atom in the DFT code (1 atoms): 10 s on 8 vCPUs (AMD EPYC).", "rev-vdW-DF2 single point of a clean slab, with the search for lower states, in the DFT code (10 atoms): 54 s on 16 vCPUs (AMD EPYC).", "rev-vdW-DF2 states of a free atom in the DFT code (1 atoms): 17 s on 8 vCPUs (AMD EPYC).", "RPBE single point of a clean slab, with the search for lower states, in the DFT code (10 atoms): 62 s on 16 vCPUs (AMD EPYC).", "RPBE states of a free atom in the DFT code (1 atoms): 9 s on 8 vCPUs (AMD EPYC)."]}